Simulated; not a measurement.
{"formula": "Sr4Mg3F14", "space_group": "P-62m", "property": "phonon spectrum", "method": {"name": "harmonic phonons by finite displacements in r²SCAN", "program": "Our DFT code for the forces and phonopy 4.13 for the interpolation, with our own scripts for the force constants and sums", "known_error": "In our tests of r²SCAN, 11 of 136 crystals with a measured structure had an imaginary mode, and in 7 crystals whose lowest mode was at 20i to 73i cm⁻¹, VASP's lay within 9 cm⁻¹ of it."}, "notes": ["The LO–TO splitting is from Born charges and ε∞ found by perturbation theory in our DFT code with r²SCAN.", "The optical frequencies at Γ are without the shift of the longitudinal modes.", "The zone's boundary is listed only where a wave doubles the cell.", "A negative frequency is an imaginary one.", "The remaining notes are on the crystal's structure and ground state.", "The gap of a halide in r²SCAN is typically 25 to 35% too narrow, by our tests."], "caution": "Some of these results are doubtful; see the notes after them.", "values": {"has_imaginary_modes": true, "most_imaginary_frequency_cm-1": -88, "most_imaginary_at": "K", "highest_frequency_cm-1": 581, "optical_frequencies_at_gamma_cm-1": [70, 99, 108, 108, 111, 113, 113, 127, 127, 127, 131, 153, 153, 172, 173, 173, 180, 180, 198, 198, 200, 200, 200, 200, 207, 207, 216, 216, 216, 223, 246, 246, 257, 267, 267, 273, 281, 285, 285, 295, 295, 298, 335, 335, 345, 348, 358, 358, 408, 408, 417, 446, 479, 479, 484, 484, 497, 499, 525, 525], "highest_longitudinal_frequency_at_gamma_cm-1": 580, "frequencies_at_zone_boundary_cm-1": {"L": [23, 51, 70, 89, 90, 95, 102, 102, 106, 109, 116, 121, 124, 132, 138, 158, 161, 171, 173, 181, 189, 192, 193, 197, 202, 202, 207, 208, 209, 224, 225, 233, 245, 252, 262, 263, 264, 278, 282, 284, 288, 302, 313, 315, 315, 325, 333, 338, 351, 353, 370, 386, 396, 402, 422, 455, 490, 499, 508, 520, 525, 546, 546], "M": [32, 55, 73, 73, 77, 86, 87, 97, 103, 109, 115, 118, 130, 132, 144, 156, 169, 169, 170, 176, 188, 193, 193, 194, 202, 205, 210, 211, 213, 225, 238, 245, 248, 254, 256, 262, 263, 273, 275, 279, 294, 308, 308, 314, 317, 319, 330, 333, 363, 365, 388, 394, 403, 412, 423, 463, 480, 485, 488, 504, 525, 550, 552], "A": [69, 69, 70, 70, 84, 86, 111, 111, 113, 117, 132, 148, 148, 156, 156, 157, 157, 157, 160, 169, 169, 175, 192, 192, 197, 197, 199, 206, 206, 218, 223, 223, 237, 241, 266, 268, 268, 272, 272, 285, 285, 297, 297, 313, 327, 327, 336, 340, 348, 348, 355, 404, 404, 419, 445, 484, 484, 487, 487, 496, 525, 525, 581]}, "dispersion_cm-1": {"(ζ, 0, 0)": {"ζ = 0": [0, 0, 0, 70, 99, 108, 108, 111, 113, 125, 127, 127, 131, 153, 153, 154, 172, 173, 175, 180, 180, 198, 198, 200, 200, 200, 202, 207, 207, 216, 216, 223, 246, 246, 257, 261, 267, 273, 273, 281, 285, 295, 295, 297, 305, 335, 345, 348, 348, 358, 367, 408, 417, 442, 446, 479, 479, 484, 491, 497, 499, 525, 565], "ζ = 1/4*": [43, 45, 62, 70, 87, 88, 94, 105, 111, 116, 120, 126, 129, 130, 145, 153, 172, 174, 176, 184, 188, 192, 193, 194, 197, 204, 208, 208, 209, 220, 232, 245, 245, 250, 257, 262, 265, 266, 272, 281, 284, 299, 302, 308, 309, 330, 338, 341, 353, 369, 371, 406, 411, 423, 446, 458, 479, 481, 495, 498, 525, 528, 563], "ζ = 1/2": [32, 55, 73, 73, 77, 86, 87, 97, 103, 109, 115, 118, 130, 132, 144, 156, 169, 169, 170, 176, 188, 193, 193, 194, 202, 205, 210, 211, 213, 225, 238, 245, 248, 254, 256, 262, 263, 273, 275, 279, 294, 308, 308, 314, 317, 319, 330, 333, 363, 365, 388, 394, 403, 412, 423, 463, 480, 485, 488, 504, 525, 550, 552]}, "(ζ, ζ, 0)": {"ζ = 0": [0, 0, 0, 70, 99, 108, 108, 111, 113, 125, 127, 127, 131, 153, 153, 154, 172, 173, 175, 180, 180, 198, 198, 200, 200, 200, 202, 207, 207, 216, 216, 223, 246, 246, 257, 261, 267, 273, 273, 281, 285, 295, 295, 297, 305, 335, 345, 348, 348, 358, 367, 408, 417, 442, 446, 479, 479, 484, 491, 497, 499, 525, 565], "ζ = 1/3": [-88, 71, 71, 89, 89, 90, 90, 93, 95, 105, 105, 122, 122, 147, 157, 157, 163, 169, 175, 180, 180, 188, 188, 198, 205, 205, 208, 215, 215, 235, 235, 248, 249, 249, 257, 263, 263, 273, 283, 286, 286, 289, 314, 314, 323, 323, 325, 332, 373, 376, 376, 392, 392, 414, 414, 466, 482, 485, 485, 513, 524, 550, 550], "ζ = 1/2": [32, 55, 73, 73, 77, 86, 87, 97, 103, 109, 115, 118, 130, 132, 144, 156, 169, 169, 170, 176, 188, 193, 193, 194, 202, 205, 210, 211, 213, 225, 238, 245, 248, 254, 256, 262, 263, 273, 275, 279, 294, 308, 308, 314, 317, 319, 330, 333, 363, 365, 388, 394, 403, 412, 423, 463, 480, 485, 488, 504, 525, 550, 552]}, "(0, 0, ζ)": {"ζ = 0": [0, 0, 0, 70, 99, 108, 108, 113, 113, 121, 127, 127, 131, 142, 153, 153, 172, 173, 173, 180, 180, 198, 198, 200, 200, 200, 207, 207, 210, 216, 216, 216, 223, 246, 246, 264, 267, 267, 273, 285, 285, 295, 295, 297, 335, 335, 338, 345, 348, 358, 358, 408, 408, 417, 446, 479, 479, 484, 484, 497, 525, 525, 580], "ζ = 1/4*": [37, 37, 63, 75, 95, 95, 95, 112, 112, 131, 133, 138, 138, 139, 153, 153, 166, 166, 174, 177, 177, 190, 195, 195, 198, 198, 206, 206, 207, 207, 221, 221, 231, 255, 255, 258, 267, 273, 273, 285, 285, 295, 295, 307, 332, 332, 336, 342, 352, 353, 353, 406, 406, 418, 445, 483, 483, 484, 484, 497, 525, 525, 581], "ζ = 1/2": [69, 69, 70, 70, 84, 86, 111, 111, 113, 117, 132, 148, 148, 156, 156, 157, 157, 157, 160, 169, 169, 175, 192, 192, 197, 197, 199, 206, 206, 218, 223, 223, 237, 241, 266, 268, 268, 272, 272, 285, 285, 297, 297, 313, 327, 327, 336, 340, 348, 348, 355, 404, 404, 419, 445, 484, 484, 487, 487, 496, 525, 525, 581]}}, "density_of_states": {"bin_width_cm-1": 40, "percent_of_modes": [1, 5, 11, 9, 13, 11, 11, 10, 7, 5, 4, 2, 6, 5, 0], "percent_imaginary": 0.8}, "mean_frequency_cm-1": null, "zero_point_energy_meV_per_atom": null, "vibrational_entropy_J_per_K_mol_atoms": null, "isochoric_heat_capacity_J_per_K_mol_atoms": null}, "structure": {"cell": {"a": 6.674, "c": 7.169}, "sites": [["Sr", "2c", "1/3", "2/3", 0], ["Sr", "2e", 0, 0, 0.2377], ["Mg", "3g", 0.4619, 0, 0.5], ["F", "2d", "1/3", "2/3", 0.5], ["F", "3f", 0.7345, 0, 0], ["F", "3g", 0.7571, 0, 0.5], ["F", "6i", 0.3928, 0, 0.2369]], "relaxed_in": "r²SCAN", "starting_structure": "a guess, made by putting other elements into another crystal's structure, and relaxing or resizing it with learned potentials"}, "ground_state": {"method": "r²SCAN", "program": "our DFT code", "energy_above_hull_meV_per_atom": 25, "magnetic_order": "none"}, "notes_on_the_results": {"notes": ["The force constants are from frozen waves at 4 distinct wavevectors, on a superlattice that is at least 13 Å across. One more wave was calculated, where the interpolation was imaginary.", "There are imaginary modes at 1 of the 5 wavevectors that were calculated. The lowest calculated mode is 88i cm⁻¹ at K. It has 81% of its kinetic energy on F and 18% on Mg, and moves the atoms mostly perpendicular to c. F moves furthest. So the crystal would distort at 0 K, unless zero-point motion prevents it. Heat can make such a structure stable, which harmonic phonons can't show.", "The sums over the modes don't count as values, since they need every mode to be real. With every imaginary mode, which is 0.8% of all, taken as a real one of the same size, the sums over the zone give a mean frequency of 258 cm⁻¹, a zero-point energy of 48.0 meV per atom, and at 298 K an entropy of 25.2 and a heat capacity of 21.5 J/(K·mol of atoms).", "The dispersion's lines are in the reciprocal axes of the conventional cell, and run from Γ up to the wave that doubles the primitive cell. A point with * is interpolated, which is least sure for the lowest branches, and can make a real mode imaginary. At ζ = 0 the longitudinal modes have their shift for that direction. Here the interpolation may well make the lowest modes too soft."]}, "run_times": {"this_property": ["Our DFT code, r²SCAN single point, 17 runs (21 atoms, 48 k-points): 17 to 27 s each on 4 vCPUs (AMD EPYC), summing to 5.8 min.", "Our DFT code, r²SCAN single point, 61 runs: from 10 s (42 atoms, 24 k-points) to 30 s (63 atoms, 16 k-points) on 16 vCPUs (AMD EPYC), summing to 18 min.", "Our DFT code, r²SCAN DFPT permittivity and Born charges with their ground state (21 atoms, 4×4×4 k-mesh, further k-points of its own for the field's response): 14 s on 16 vCPUs (AMD EPYC).", "phonopy, phonon spectrum and thermal properties from given force constants (21 atoms): 5 s on 4 vCPUs (AMD EPYC).", "phonopy, phonon density of states from given force constants (21 atoms): 3 s on 4 vCPUs (AMD EPYC).", "phonopy, phonon dispersion from given force constants (21 atoms): 2 s on 4 vCPUs (AMD EPYC).", "Together these used 5.2 vCPU-hours."]}}